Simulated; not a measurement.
{"formula": "AcHAt2", "space_group": "R3m", "property": "orbital make-up of the electronic states", "method": {"name": "r²SCAN+rVV10, with Löwdin's projections of the states", "program": "our DFT code", "known_error": "In our tests on 61 crystals, our DFT code and VASP agreed within 0.05 eV on a centre and 1 point on a share nine times in ten, but another choice of orbitals often changes a share by 10 to 60% of itself, and typically moves a centre by 0.1 eV, or by 0.3 for an early metal's d and 0.7 for a metal's p."}, "notes": ["Our DFT code projects the states on free atoms' orbitals, made orthogonal by Löwdin's method, and our own script averages over energy, so counts and shares are approximate.", "A shell's centre is the mean energy of the middle 80% of its filled states, over all its element's atoms, and its marks are the means around their 10% and 90% points. Its count includes its share of the bonds, so a formally empty shell has one too.", "Energies are from the valence-band top, and states are counted down to −12 eV, or −17 for Ac 6d and At 6p. A shell may have gaps between its marks, so its centre is a mean and needn't be a level. Weight in a distant band can pull a mark far out, and the centre too.", "The shares of the highest filled and the lowest empty state are means over any states that are degenerate with them. Those within 0.3 eV can differ, since a flatter band nearby can outweigh that state.", "The rest of the states lies in shells that aren't named, such as most elements' outer s, or in no orbital, as between the atoms. Most metals' empty p shells aren't projected on, so their neighbours' counts and shares take in part of that weight.", "The d shell of Ac is wide enough to take in part of the neighbours' states, so its weight in the filled states can be too high.", "The f shell of Ac is empty in the free atom, so its count is mixed in from other states, and its weight in the filled states depends much on the projection.", "r²SCAN puts the empty f levels of Ac too low, so their share of the lowest empty states can be too high.", "These states are calculated without spin–orbit coupling, which would split At 6p.", "The remaining notes are on the crystal's structure and ground state.", "Nearly all the compounds of At from which the hull is built are copies of like elements' compounds, so a missing competing phase is likelier than usual.", "Spin–orbit coupling, left out unless a result names it, is strong in At. In our r²SCAN tests it raised four astatides' formation energies by 0.2 eV per At atom, lowered KAtF₄'s by as much, and narrowed the astatides' gaps by up to 0.9 eV.", "The gap in r²SCAN+rVV10 is typically 20 to 30% too narrow, by our tests.", "With spin–orbit coupling a gap in r²SCAN+rVV10 is usually too narrow, so it needn't be nearer the real one than the gap without."], "structure": {"cell": {"a": 4.409, "c": 24.4}, "sites": [["Ac", "3a", 0, 0, 0], ["H", "3a", 0, 0, 0.3333], ["At", "3a", 0, 0, 0.5705], ["At", "3a", 0, 0, 0.7628]], "relaxed_in": "r²SCAN+rVV10", "starting_structure": "a guess, made by putting other elements into another crystal's structure, with its cell estimated from like compounds, by learned potentials and a fit to DFT's volumes"}, "values": {"filled_shells": {"Ac 6d": {"electrons_per_atom": 1.9, "centre_eV": -1.79, "lower_mark_eV": -9.4, "upper_mark_eV": -0.5}, "Ac 5f": {"electrons_per_atom": 0.4, "centre_eV": -0.91, "lower_mark_eV": -2.3, "upper_mark_eV": -0.3}, "H 1s": {"electrons_per_atom": 1.1, "centre_eV": -1.59, "lower_mark_eV": -3.0, "upper_mark_eV": -0.5}, "At 6p": {"electrons_per_atom": 5.1, "centre_eV": -1.13, "lower_mark_eV": -2.4, "upper_mark_eV": -0.3}}, "shares_within_0.3_eV_of_the_valence_band_top_percent": {"At 6p": 80, "Ac 6d": 8, "H 1s": 5, "Ac 5f": 5, "the rest": 1}, "shares_within_0.3_eV_of_the_conduction_band_bottom_percent": {"Ac 6d": 64, "At 6p": 13, "Ac 5f": 8, "H 1s": 1, "the rest": 13}, "shares_of_the_highest_filled_state_percent": {"At 6p": 60, "H 1s": 22, "Ac 5f": 13, "Ac 6d": 4, "the rest": 1}, "shares_of_the_lowest_empty_state_percent": {"Ac 6d": 64, "Ac 5f": 12, "H 1s": 2, "At 6p": 1, "the rest": 22}}, "ground_state": {"method": "r²SCAN+rVV10", "program": "our DFT code", "energy_above_hull_meV_per_atom": 0, "magnetic_order": "none"}, "run_times": {"this_property": ["Our DFT code, r²SCAN+rVV10 single point with density of states (4 atoms, 7×7×7 k-mesh, 15×15×15 k-mesh for the density of states): 27 s on 16 vCPUs (Intel Xeon)."]}}